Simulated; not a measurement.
{"formula": "NaEu3(SO4)4", "space_group": "Pm", "property": "magnetic ground state among collinear orders", "method": {"name": "r²SCAN", "program": "dft", "known_error": "On compounds whose moments are Eu's in our tests, it told rightly whether a magnet has a net moment or is an antiferromagnet in 40 of 65, gave a net moment to 25 of the 51 antiferromagnets, and gave moments to all 6 that have no magnetic order. Its competing phases and elements may have used any of our builds. Put on one zero, their energies agreed within 0.13 meV per atom in nine of ten, but about one magnetic run in fifty ended in another state."}, "notes": ["The moments are spins alone, and a site's is that within a sphere whose radius is about 0.4 of its atom's shortest bond.", "A label such as Eu1 counts that element's sites, in the structure's order.", "r²SCAN puts Eu's filled 4f levels too high, which narrows the gap of a compound of divalent Eu or closes it, and its volume can be 5% too small.", "Without a U, r²SCAN can turn an insulating oxide or halide with moments into a metal.", "r²SCAN can choose the wrong magnetic order in a metal."], "caution": "Some of these results are doubtful; see the notes after them.", "values": {"magnetic_order": "antiferromagnetic", "kind_of_order_is_decided_in_this_method": false, "net_moment_μB_per_formula_unit": 0.0, "site_moments_μB": {"Eu1": [6.51, -6.51], "Eu2": [6.5, -6.5], "Eu3": [6.5, -6.5]}, "list_of_orders": [{"order": "the ground state's order (spins opposed in none of the Eu2–Eu3 pairs at 4.22 Å, all at 4.35 Å, none of the Eu1–Eu3 pairs at 4.40 Å, all at 4.51 Å, none of the Eu2–Eu2 pairs at 5.33 Å and none of the Eu3–Eu3 pairs at 5.33 Å)", "energy_meV_per_magnetic_atom": -1.1}, {"order": "spins opposed in none of the Eu2–Eu3 pairs at 4.22 Å, none at 4.35 Å, none of the Eu1–Eu3 pairs at 4.40 Å, all at 4.51 Å, none of the Eu2–Eu2 pairs at 5.33 Å and none of the Eu3–Eu3 pairs at 5.33 Å", "energy_meV_per_magnetic_atom": -0.7}, {"order": "spins opposed in none of the Eu2–Eu3 pairs at 4.22 Å, all at 4.35 Å, none of the Eu1–Eu3 pairs at 4.40 Å, none at 4.51 Å, none of the Eu2–Eu2 pairs at 5.33 Å and none of the Eu3–Eu3 pairs at 5.33 Å", "energy_meV_per_magnetic_atom": -0.6}, {"order": "spins opposed in all of the Eu2–Eu3 pairs at 4.22 Å, none at 4.35 Å, none of the Eu1–Eu3 pairs at 4.40 Å, all at 4.51 Å, none of the Eu2–Eu2 pairs at 5.33 Å and none of the Eu3–Eu3 pairs at 5.33 Å", "energy_meV_per_magnetic_atom": -0.6}, {"order": "parallel spins", "energy_meV_per_magnetic_atom": 0}]}, "structure": {"cell": {"a": 6.789, "b": 5.329, "c": 8.162, "beta": 89.87}, "sites": [["Na", "1a", -0.0079, 0, -0.0147], ["Eu", "1a", 0.1584, 0, 0.4793], ["Eu", "1b", 0.4758, 0.5, 0.1075], ["Eu", "1b", 0.6687, 0.5, 0.6156], ["S", "1a", 0.5021, 0, 0.858], ["S", "1a", 0.6409, 0, 0.3542], ["S", "1b", 0.0029, 0.5, 0.2352], ["S", "1b", 0.1382, 0.5, 0.7313], ["O", "1a", 0.3671, 0, 0.9992], ["O", "1a", 0.4012, 0, 0.6989], ["O", "1a", 0.7395, 0, 0.1969], ["O", "1a", 0.779, 0, 0.495], ["O", "1b", 0.2349, 0.5, 0.8907], ["O", "1b", 0.2857, 0.5, 0.596], ["O", "1b", 0.8535, 0.5, 0.1066], ["O", "1b", 0.9116, 0.5, 0.3996], ["O", "2c", 0.0111, 0.2746, 0.7137], ["O", "2c", 0.1327, 0.2755, 0.2216], ["O", "2c", 0.5114, 0.2264, 0.3711], ["O", "2c", 0.6271, 0.2293, 0.8673]], "relaxed_in": "r²SCAN", "starting_structure": "a guess, made by putting other elements into another crystal's structure, and relaxing or resizing it with learned potentials"}, "ground_state": {"method": "r²SCAN", "program": "dft", "energy_above_hull_meV_per_atom": 0}, "notes_on_the_results": {"notes": ["By their coarse meshes of k-points, the list's energies can be several meV off.", "The magnetic order is undecided, since the lowest states are too close to rank with confidence. One of them has a net moment of 20.0 μB per formula unit, and the values are for another. Spins are parallel out to 4.22 Å, and opposed in all of the Eu2–Eu3 pairs at 4.35 Å and in none of the Eu1–Eu3 pairs at 4.40 Å. The spins form alternating (1 0 −1) layers, 1.6 to 1.9 Å apart.", "This is the lowest state found from 24 collinear starts. The list's distances and energies, per Eu, are from rougher runs with fewer k-points, on the structure relaxed from parallel spins. With the full k-points, and relaxed only where that promised a gain, this state lies 1.1 meV per Eu below parallel spins. Relaxing this order promised next to no gain, so its structure is the one to which the parallel start relaxed. The list leaves out further states, from −0.4 up.", "The ground state's Fermi level lies less than 0.1 eV below a gap of about 3.8 eV, with 2 holes between them for every 48 atoms. A functional without exact exchange, or a high symmetry, can spread out a carrier that the real crystal traps."]}}